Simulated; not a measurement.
{"series": "Wet etching by H₃O⁺ (hydrolysis), with 3 further water molecules: M(OH)₃–NHM(OH)₃", "what_changes": "the element M", "about": "These values are gathered from the members' own records, and the series may have further members that aren't given here. A pair of members is compared in the methods that have both. The methods disagree on it if two put it in opposite orders, each by more than any stated margin, and it's otherwise too close to tell if one is within that margin. Signs are counted likewise. A percentage is null where the mean size is within the margin. Agreement between methods doesn't show that they're right.", "quantities": [{"quantity": "the free-energy barrier at 25 °C, in kJ/mol, as the largest rise from the separate reactants, their complex or an intermediate", "methods_and_checks": ["Each cluster is a free molecule, whose name gives the bond that breaks after a dash, or as atoms 1 and 2 of its SMILES, and one step's rate isn't a film's etch rate. The functionals' values are def2-TZVPD single points by PySCF 2.15.1, in SMD water unless another continuum is named, on B3LYP-D4's structures, which a learned potential proposed, and with B3LYP-D4's vibrations. Any CCSD(T) is Psi4 1.11's DLPNO, with MP2's correction to the basis limit and ωB97M-V's solvation. The separate reactants are the cluster alone, and the etchant with its waters, each at 1 mol/L but for water, which is pure. Every method's barrier is along the path whose top is the lowest found by ωB97M-V, though it may start from a minimum beside that path, and every method's highest free energy is on that same path, which needn't be the lowest by the other methods. These calculations missed their check against measurements. ωB97M-V's barriers are 13 kJ/mol (17%) off on average for molecules in water, and order 49 of 53 clearly different pairs rightly, but its differences are about as far off as the measured ones are large. Against films' etch rates it's 27 kJ/mol (30%) off for Si, Ge and their compounds, and 44 (54%) too low for metals' oxides. It orders only 24 of 35 clear pairs of films rightly, and wrongly makes nitride faster than silica in dilute HF, and Ge slower than Si in H₂O₂.", "Water's own path also runs in such a bath, so a barrier above water's doesn't mean that this etchant slows the step.", {"for": ["Sn(OH)₃–NHSn(OH)₃", "Ti(OH)₃–NHTi(OH)₃", "Zr(OH)₃–NHZr(OH)₃", "Hf(OH)₃–NHHf(OH)₃"], "about": "A metal starts with at most four neighbours here, fewer than it has in many solids, and so may react far more easily than its film. Its levels include its uptake of water, which is taken to be fast, so they aren't like for like with a nonmetal's. It can take up only the case's own few waters, which it shares with any second metal, so it may still have too few."}], "members": [{"member": "Si(OH)₃–NHSi(OH)₃", "note": "Associative.", "ωB97M-V": 38.4, "PBE0-D3(BJ)": 41.7, "r²SCAN-D4": 37.2, "LC-ωPBE-D3(BJ)": 44.1, "ωB97M-V in C-PCM": 31.3}, {"member": "Ge(OH)₃–NHGe(OH)₃", "note": "Associative. Its record lists a doubt.", "ωB97M-V": 39.0, "PBE0-D3(BJ)": 36.0, "r²SCAN-D4": 27.3, "LC-ωPBE-D3(BJ)": 45.4, "ωB97M-V in C-PCM": 41.3}, {"member": "Sn(OH)₃–NHSn(OH)₃", "note": "Hydrolysis. Its record lists a doubt.", "ωB97M-V": 66.9, "PBE0-D3(BJ)": 57.8, "r²SCAN-D4": 67.1, "LC-ωPBE-D3(BJ)": 66.7, "ωB97M-V in C-PCM": 69.6}, {"member": "Ti(OH)₃–NHTi(OH)₃", "note": "Hydrolysis. The cluster's form has NH₂(Ti)(Ti) and O(Ti) in place of the named form's NH(Ti)(Ti) and OH(Ti), since none was found that is clearly lower by ωB97M-V. Its record lists a doubt.", "ωB97M-V": 30.2, "PBE0-D3(BJ)": 26.0, "r²SCAN-D4": 27.8, "LC-ωPBE-D3(BJ)": 29.7, "ωB97M-V in C-PCM": 31.5}, {"member": "Zr(OH)₃–NHZr(OH)₃", "note": "Hydrolysis. The cluster's form has NH₂(Zr)(Zr) and O(Zr) in place of the named form's NH(Zr)(Zr) and OH(Zr), since none was found that is clearly lower by ωB97M-V.", "ωB97M-V": 53.0, "PBE0-D3(BJ)": 46.5, "r²SCAN-D4": 47.1, "LC-ωPBE-D3(BJ)": 54.9, "ωB97M-V in C-PCM": 62.1}, {"member": "Hf(OH)₃–NHHf(OH)₃", "note": "Hydrolysis. Its record lists a doubt.", "ωB97M-V": 54.9, "PBE0-D3(BJ)": 50.1, "r²SCAN-D4": 51.1, "LC-ωPBE-D3(BJ)": 57.2, "ωB97M-V in C-PCM": 69.2}], "agreement": {"margin": 4.0, "all methods": {"on_each_member's_sign": {"agree": 6, "disagree": 0}, "on_each_pair's_order": {"agree": 10, "disagree": 1, "too_close_to_tell": 4}}, "PBE0-D3(BJ) against ωB97M-V": {"on_each_member's_sign": {"agree": 6, "disagree": 0}, "on_each_pair's_order": {"agree": 13, "disagree": 0, "too_close_to_tell": 2}, "mean_difference": -4.05, "mean_absolute_difference_as_percent_of_the_mean_size": 10.9, "mean_absolute_difference_in_changes_between_members_as_percent_of_their_mean_size": 29.6}, "r²SCAN-D4 against ωB97M-V": {"on_each_member's_sign": {"agree": 6, "disagree": 0}, "on_each_pair's_order": {"agree": 12, "disagree": 0, "too_close_to_tell": 3}, "mean_difference": -4.13, "mean_absolute_difference_as_percent_of_the_mean_size": 8.9, "mean_absolute_difference_in_changes_between_members_as_percent_of_their_mean_size": 30.4}, "LC-ωPBE-D3(BJ) against ωB97M-V": {"on_each_member's_sign": {"agree": 6, "disagree": 0}, "on_each_pair's_order": {"agree": 13, "disagree": 0, "too_close_to_tell": 2}, "mean_difference": 2.6, "mean_absolute_difference_as_percent_of_the_mean_size": 6.0, "mean_absolute_difference_in_changes_between_members_as_percent_of_their_mean_size": 21.3}, "ωB97M-V in C-PCM against ωB97M-V": {"on_each_member's_sign": {"agree": 6, "disagree": 0}, "on_each_pair's_order": {"agree": 11, "disagree": 0, "too_close_to_tell": 4}, "mean_difference": 3.77, "mean_absolute_difference_as_percent_of_the_mean_size": 13.0, "mean_absolute_difference_in_changes_between_members_as_percent_of_their_mean_size": 53.0}}}, {"quantity": "the path's highest free energy above the separate reactants at 25 °C, in kJ/mol", "methods_and_checks": ["Each cluster is a free molecule, whose name gives the bond that breaks after a dash, or as atoms 1 and 2 of its SMILES, and one step's rate isn't a film's etch rate. The functionals' values are def2-TZVPD single points by PySCF 2.15.1, in SMD water unless another continuum is named, on B3LYP-D4's structures, which a learned potential proposed, and with B3LYP-D4's vibrations. Any CCSD(T) is Psi4 1.11's DLPNO, with MP2's correction to the basis limit and ωB97M-V's solvation. The separate reactants are the cluster alone, and the etchant with its waters, each at 1 mol/L but for water, which is pure. Every method's barrier is along the path whose top is the lowest found by ωB97M-V, though it may start from a minimum beside that path, and every method's highest free energy is on that same path, which needn't be the lowest by the other methods. These calculations missed their check against measurements. ωB97M-V's barriers are 13 kJ/mol (17%) off on average for molecules in water, and order 49 of 53 clearly different pairs rightly, but its differences are about as far off as the measured ones are large. Against films' etch rates it's 27 kJ/mol (30%) off for Si, Ge and their compounds, and 44 (54%) too low for metals' oxides. It orders only 24 of 35 clear pairs of films rightly, and wrongly makes nitride faster than silica in dilute HF, and Ge slower than Si in H₂O₂.", "Water's own path also runs in such a bath, so a barrier above water's doesn't mean that this etchant slows the step.", {"for": ["Sn(OH)₃–NHSn(OH)₃", "Ti(OH)₃–NHTi(OH)₃", "Zr(OH)₃–NHZr(OH)₃", "Hf(OH)₃–NHHf(OH)₃"], "about": "A metal starts with at most four neighbours here, fewer than it has in many solids, and so may react far more easily than its film. Its levels include its uptake of water, which is taken to be fast, so they aren't like for like with a nonmetal's. It can take up only the case's own few waters, which it shares with any second metal, so it may still have too few."}], "members": [{"member": "Si(OH)₃–NHSi(OH)₃", "ωB97M-V": 38.4, "PBE0-D3(BJ)": 41.7, "r²SCAN-D4": 37.2, "LC-ωPBE-D3(BJ)": 44.1, "ωB97M-V in C-PCM": 31.3}, {"member": "Ge(OH)₃–NHGe(OH)₃", "ωB97M-V": 39.0, "PBE0-D3(BJ)": 36.0, "r²SCAN-D4": 27.3, "LC-ωPBE-D3(BJ)": 45.4, "ωB97M-V in C-PCM": 41.3}, {"member": "Sn(OH)₃–NHSn(OH)₃", "ωB97M-V": -43.0, "PBE0-D3(BJ)": -34.6, "r²SCAN-D4": -56.4, "LC-ωPBE-D3(BJ)": -37.6, "ωB97M-V in C-PCM": -46.1}, {"member": "Ti(OH)₃–NHTi(OH)₃", "ωB97M-V": -17.1, "PBE0-D3(BJ)": -5.4, "r²SCAN-D4": -14.8, "LC-ωPBE-D3(BJ)": -10.2, "ωB97M-V in C-PCM": -28.0}, {"member": "Zr(OH)₃–NHZr(OH)₃", "ωB97M-V": -126.4, "PBE0-D3(BJ)": -98.6, "r²SCAN-D4": -116.9, "LC-ωPBE-D3(BJ)": -118.4, "ωB97M-V in C-PCM": -177.4}, {"member": "Hf(OH)₃–NHHf(OH)₃", "ωB97M-V": -142.5, "PBE0-D3(BJ)": -114.4, "r²SCAN-D4": -133.3, "LC-ωPBE-D3(BJ)": -139.4, "ωB97M-V in C-PCM": -169.6}], "agreement": {"margin": 4.0, "all methods": {"on_each_member's_sign": {"agree": 6, "disagree": 0}, "on_each_pair's_order": {"agree": 13, "disagree": 2}}, "PBE0-D3(BJ) against ωB97M-V": {"on_each_member's_sign": {"agree": 6, "disagree": 0}, "on_each_pair's_order": {"agree": 14, "disagree": 0, "too_close_to_tell": 1}, "mean_difference": 12.7, "mean_absolute_difference_as_percent_of_the_mean_size": 20.3, "mean_absolute_difference_in_changes_between_members_as_percent_of_their_mean_size": 16.3}, "r²SCAN-D4 against ωB97M-V": {"on_each_member's_sign": {"agree": 6, "disagree": 0}, "on_each_pair's_order": {"agree": 14, "disagree": 0, "too_close_to_tell": 1}, "mean_difference": -0.883, "mean_absolute_difference_as_percent_of_the_mean_size": 11.6, "mean_absolute_difference_in_changes_between_members_as_percent_of_their_mean_size": 12.7}, "LC-ωPBE-D3(BJ) against ωB97M-V": {"on_each_member's_sign": {"agree": 6, "disagree": 0}, "on_each_pair's_order": {"agree": 14, "disagree": 0, "too_close_to_tell": 1}, "mean_difference": 5.92, "mean_absolute_difference_as_percent_of_the_mean_size": 8.7, "mean_absolute_difference_in_changes_between_members_as_percent_of_their_mean_size": 2.1}, "ωB97M-V in C-PCM against ωB97M-V": {"on_each_member's_sign": {"agree": 6, "disagree": 0}, "on_each_pair's_order": {"agree": 13, "disagree": 1, "too_close_to_tell": 1}, "mean_difference": -16.1, "mean_absolute_difference_as_percent_of_the_mean_size": 25.0, "mean_absolute_difference_in_changes_between_members_as_percent_of_their_mean_size": 24.0}}}]}